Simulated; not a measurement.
{"series": "Local modes of an interstitial atom in cubic BN", "what_changes": "the atom, with its charge", "about": "These values are gathered from the members' own records, and the series may have further members that aren't given here. A pair of members is compared in the methods that have both. The methods disagree on it if two put it in opposite orders, each by more than any stated margin, and it's otherwise too close to tell if one is within that margin. Signs are counted likewise. A percentage is null where the mean size is within the margin. Agreement between methods doesn't show that they're right.", "quantities": [{"quantity": "the harmonic wavenumber of the highest local vibrational mode of the defect's light atoms and their neighbours, in cm⁻¹", "methods_and_checks": [{"for": ["H_i(+1)", "H_i(-1)", "H_i(0)"], "about": "Plane-wave PAW DFT in VASP, by finite displacements, in cells of 64 to 224 sites. Each method relaxes the defect itself, on one fixed lattice. A mode counts as local only outside the host's phonon bands, so a defect with none may still vibrate faster than one whose mode lies in a gap between them. Another method's value is for the mode that is highest in r²SCAN, though it may not be that method's own highest. It's r²SCAN's value times their ratio, which may be from a smaller cell or fewer k-points. A small v is a vacancy. For modes of H, r²SCAN passed a check against 43 measured lines, mostly stretches, in Si, Ge, III–V and II–VI compounds and oxides. Taking the anharmonic fundamental where one is given, it was 3.3% off on average and 12% at worst, and its changes between defects in one host were 15% off, with the right sign in all 61 that were over 3%. Ten of those stretches have only a harmonic value, which was 5% too high on average. With the same anharmonic shifts, HSE06 was about 4% off (mostly too high), PBEsol 6% (mostly too low) and RPBE 3%."}, {"for": ["B_i(+1)", "B_i(+3)", "B_i(-1)", "B_i(0)", "N_i(+1)", "N_i(-1)", "N_i(0)"], "about": "Plane-wave PAW DFT in VASP, by finite displacements, in cells of 64 to 224 sites. Each method relaxes the defect itself, on one fixed lattice. A mode counts as local only outside the host's phonon bands, so a defect with none may still vibrate faster than one whose mode lies in a gap between them. Another method's value is for the mode that is highest in r²SCAN, though it may not be that method's own highest. It's r²SCAN's value times their ratio, which may be from a smaller cell or fewer k-points. A small v is a vacancy. For modes of heavier atoms, r²SCAN passed a check against 45 measured lines in semiconductors, with none in an oxide. It found no mode for one. Its harmonic values of the rest were 2.0% off on average and 9% at worst, and its changes between defects in one host were 8% off, with the right sign in 269 of the 270 that were over 3%. HSE06 was about 2% off, and PBEsol and RPBE 3 to 4% too low."}], "members": [{"member": "H_i(+1)", "note": "In r²SCAN it lies 168% above the host's phonon bands. The light atom with the largest share is H (94%), which is nearest to N at 1.00 Å and B at 1.40 Å.", "r²SCAN": 3520.0, "HSE06": 3542.0, "PBEsol": 3129.0, "RPBE": 3381.0}, {"member": "H_i(-1)", "note": "In r²SCAN it lies 101% above the host's phonon bands. The light atom with the largest share is H (96%), which is nearest to B at 1.18 Å.", "r²SCAN": 2635.0, "HSE06": 2705.0, "PBEsol": 2319.0, "RPBE": 2416.0}, {"member": "H_i(0)", "note": "In r²SCAN it lies 109% above the host's phonon bands. The light atom with the largest share is H (96%), which is nearest to N at 1.06 Å and B at 1.29 Å.", "r²SCAN": 2741.0, "HSE06": 2724.0, "PBEsol": 2890.0, "RPBE": 2866.0}, {"member": "B_i(+1)", "note": "In r²SCAN it lies 32% above the host's phonon bands. The light atom with the largest share is B (48%), which is nearest to N at 1.42 Å and B at 1.42 Å.", "r²SCAN": 1734.0, "HSE06": 1726.0, "PBEsol": 1674.0, "RPBE": 1690.0}, {"member": "B_i(+3)", "note": "In r²SCAN no such mode was found."}, {"member": "B_i(-1)", "note": "In r²SCAN it lies 30% above the host's phonon bands. The light atom with the largest share is B (51%), which is nearest to N at 1.32 Å and B at 1.52 Å.", "r²SCAN": 1701.0, "HSE06": 1709.0, "PBEsol": 1662.0, "RPBE": 1667.0}, {"member": "B_i(0)", "note": "In r²SCAN it lies 37% above the host's phonon bands. The light atom with the largest share is B (54%), which is nearest to N at 1.27 Å and B at 1.54 Å.", "r²SCAN": 1801.0, "HSE06": 1810.0, "PBEsol": 1761.0, "RPBE": 1765.0}, {"member": "N_i(+1)", "note": "In r²SCAN it lies 29% above the host's phonon bands. The light atom with the largest share is N (49%), which is nearest to N at 1.24 Å and B at 1.48 Å.", "r²SCAN": 1692.0, "HSE06": 1729.0, "PBEsol": 1677.0, "RPBE": 1669.0}, {"member": "N_i(-1)", "note": "In r²SCAN it lies 27% above the host's phonon bands. The light atom with the largest share is N (48%), which is nearest to N at 1.31 Å and B at 1.39 Å.", "r²SCAN": 1668.0, "HSE06": 1701.0, "PBEsol": 1649.0, "RPBE": 1647.0}, {"member": "N_i(0)", "note": "In r²SCAN it lies 30% above the host's phonon bands. The light atom with the largest share is N (49%), which is nearest to N at 1.27 Å and B at 1.43 Å. It probably has at least one mode outside the host's bands that wasn't calculated, and so isn't listed.", "r²SCAN": 1712.0, "HSE06": 1763.0, "PBEsol": 1686.0, "RPBE": 1683.0}], "agreement": {"margin": 10.0, "all methods": {"on_each_member's_sign": {"agree": 9, "disagree": 0}, "on_each_pair's_order": {"agree": 31, "disagree": 1, "too_close_to_tell": 4}}, "HSE06 against r²SCAN": {"on_each_member's_sign": {"agree": 9, "disagree": 0}, "on_each_pair's_order": {"agree": 32, "disagree": 1, "too_close_to_tell": 3}, "mean_difference": 22.8, "mean_absolute_difference_as_percent_of_the_mean_size": 1.3, "mean_absolute_difference_in_changes_between_members_as_percent_of_their_mean_size": 4.9}, "PBEsol against r²SCAN": {"on_each_member's_sign": {"agree": 9, "disagree": 0}, "on_each_pair's_order": {"agree": 32, "disagree": 1, "too_close_to_tell": 3}, "mean_difference": -84.1, "mean_absolute_difference_as_percent_of_the_mean_size": 5.5, "mean_absolute_difference_in_changes_between_members_as_percent_of_their_mean_size": 25.2}, "RPBE against r²SCAN": {"on_each_member's_sign": {"agree": 9, "disagree": 0}, "on_each_pair's_order": {"agree": 34, "disagree": 0, "too_close_to_tell": 2}, "mean_difference": -46.7, "mean_absolute_difference_as_percent_of_the_mean_size": 3.5, "mean_absolute_difference_in_changes_between_members_as_percent_of_their_mean_size": 14.2}}}]}